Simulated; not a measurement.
{"series": "Wet etching by water, helped by H₃PO₄, with 3 further water molecules: Si(OH)₃ bound to N", "what_changes": "the group that leaves", "about": "These values are gathered from the members' own records, and the series may have further members that aren't given here. A pair of members is compared in the methods that have both. The methods disagree on it if two put it in opposite orders, each by more than any stated margin, and it's otherwise too close to tell if one is within that margin. Signs are counted likewise. A percentage is null where the mean size is within the margin. Agreement between methods doesn't show that they're right.", "quantities": [{"quantity": "the free-energy barrier at 25 °C, in kJ/mol, as the largest rise from the separate reactants, their complex or an intermediate", "methods_and_checks": ["Each cluster is a free molecule, whose name gives the bond that breaks after a dash, or as atoms 1 and 2 of its SMILES, and one step's rate isn't a film's etch rate. The functionals' values are def2-TZVPD single points by PySCF 2.15.1, in SMD water unless another continuum is named, on B3LYP-D4's structures, which a learned potential proposed, and with B3LYP-D4's vibrations. Any CCSD(T) is Psi4 1.11's DLPNO, with MP2's correction to the basis limit and ωB97M-V's solvation. The separate reactants are the cluster alone, and the etchant with its waters, each at 1 mol/L but for water, which is pure. Every method's barrier is along the path whose top is the lowest found by ωB97M-V, though it may start from a minimum beside that path, and every method's highest free energy is on that same path, which needn't be the lowest by the other methods. These calculations missed their check against measurements. ωB97M-V's barriers are 13 kJ/mol (17%) off on average for molecules in water, and order 49 of 53 clearly different pairs rightly, but its differences are about as far off as the measured ones are large. Against films' etch rates it's 27 kJ/mol (30%) off for Si, Ge and their compounds, and 44 (54%) too low for metals' oxides. It orders only 24 of 35 clear pairs of films rightly, and wrongly makes nitride faster than silica in dilute HF, and Ge slower than Si in H₂O₂.", "Water's own path also runs in such a bath, so a barrier above water's doesn't mean that this etchant slows the step."], "members": [{"member": "Si(OH)₃–NH₂", "note": "Associative. Its record lists a doubt.", "ωB97M-V": 31.4, "PBE0-D3(BJ)": 38.1, "r²SCAN-D4": 35.4, "LC-ωPBE-D3(BJ)": 33.4, "CCSD(T)": 34.5, "ωB97M-V in C-PCM": 38.9}, {"member": "Si(OH)₃–NHSiH₃", "note": "Associative.", "ωB97M-V": 40.7, "PBE0-D3(BJ)": 40.6, "r²SCAN-D4": 35.1, "LC-ωPBE-D3(BJ)": 41.6, "ωB97M-V in C-PCM": 44.1}, {"member": "Si(OH)₃–N(SiH₃)₂", "note": "Associative.", "ωB97M-V": 76.6, "PBE0-D3(BJ)": 76.6, "r²SCAN-D4": 73.1, "LC-ωPBE-D3(BJ)": 79.0, "ωB97M-V in C-PCM": 74.9}, {"member": "Si(OH)₃–NHSi(NH₂)₃", "note": "Associative.", "ωB97M-V": 65.7, "PBE0-D3(BJ)": 67.7, "r²SCAN-D4": 60.1, "LC-ωPBE-D3(BJ)": 60.5, "ωB97M-V in C-PCM": 68.8}, {"member": "Si(OH)₃–NHSi(OH)₃", "note": "Associative. Its record lists a doubt.", "ωB97M-V": 45.1, "PBE0-D3(BJ)": 43.2, "r²SCAN-D4": 35.9, "LC-ωPBE-D3(BJ)": 46.8, "ωB97M-V in C-PCM": 54.0}, {"member": "Si(OH)₃–NHSiF₃", "note": "Associative.", "ωB97M-V": 76.1, "PBE0-D3(BJ)": 71.5, "r²SCAN-D4": 64.4, "LC-ωPBE-D3(BJ)": 73.4, "ωB97M-V in C-PCM": 83.9}, {"member": "Si(OH)₃–NHSi(CH₃)₃", "note": "Associative.", "ωB97M-V": 31.0, "PBE0-D3(BJ)": 43.8, "r²SCAN-D4": 35.8, "LC-ωPBE-D3(BJ)": 41.9, "ωB97M-V in C-PCM": 31.6}, {"member": "Si(OH)₃–N(CH₃)₂", "note": "Associative.", "ωB97M-V": 17.4, "PBE0-D3(BJ)": 24.5, "r²SCAN-D4": 21.6, "LC-ωPBE-D3(BJ)": 23.4, "ωB97M-V in C-PCM": 20.3}, {"member": "Si(OH)₃–N(CH₃)SiH₃", "note": "Associative. Its record lists a doubt.", "ωB97M-V": 31.6, "PBE0-D3(BJ)": 33.9, "r²SCAN-D4": 27.2, "LC-ωPBE-D3(BJ)": 33.4, "ωB97M-V in C-PCM": 33.2}, {"member": "Si(OH)₃–NHBH₂", "note": "Direct.", "ωB97M-V": 93.0, "PBE0-D3(BJ)": 96.9, "r²SCAN-D4": 91.7, "LC-ωPBE-D3(BJ)": 95.7, "ωB97M-V in C-PCM": 94.1}], "agreement": {"margin": 4.0, "all methods": {"on_each_member's_sign": {"agree": 10, "disagree": 0}, "on_each_pair's_order": {"agree": 35, "disagree": 2, "too_close_to_tell": 8}}, "PBE0-D3(BJ) against ωB97M-V": {"on_each_member's_sign": {"agree": 10, "disagree": 0}, "on_each_pair's_order": {"agree": 36, "disagree": 0, "too_close_to_tell": 9}, "mean_difference": 2.82, "mean_absolute_difference_as_percent_of_the_mean_size": 8.1, "mean_absolute_difference_in_changes_between_members_as_percent_of_their_mean_size": 20.0}, "r²SCAN-D4 against ωB97M-V": {"on_each_member's_sign": {"agree": 10, "disagree": 0}, "on_each_pair's_order": {"agree": 36, "disagree": 0, "too_close_to_tell": 9}, "mean_difference": -2.83, "mean_absolute_difference_as_percent_of_the_mean_size": 10.7, "mean_absolute_difference_in_changes_between_members_as_percent_of_their_mean_size": 22.9}, "LC-ωPBE-D3(BJ) against ωB97M-V": {"on_each_member's_sign": {"agree": 10, "disagree": 0}, "on_each_pair's_order": {"agree": 40, "disagree": 0, "too_close_to_tell": 5}, "mean_difference": 2.05, "mean_absolute_difference_as_percent_of_the_mean_size": 7.1, "mean_absolute_difference_in_changes_between_members_as_percent_of_their_mean_size": 16.3}, "ωB97M-V in C-PCM against ωB97M-V": {"on_each_member's_sign": {"agree": 10, "disagree": 0}, "on_each_pair's_order": {"agree": 41, "disagree": 0, "too_close_to_tell": 4}, "mean_difference": 3.52, "mean_absolute_difference_as_percent_of_the_mean_size": 7.6, "mean_absolute_difference_in_changes_between_members_as_percent_of_their_mean_size": 13.8}}}, {"quantity": "the path's highest free energy above the separate reactants at 25 °C, in kJ/mol", "methods_and_checks": ["Each cluster is a free molecule, whose name gives the bond that breaks after a dash, or as atoms 1 and 2 of its SMILES, and one step's rate isn't a film's etch rate. The functionals' values are def2-TZVPD single points by PySCF 2.15.1, in SMD water unless another continuum is named, on B3LYP-D4's structures, which a learned potential proposed, and with B3LYP-D4's vibrations. Any CCSD(T) is Psi4 1.11's DLPNO, with MP2's correction to the basis limit and ωB97M-V's solvation. The separate reactants are the cluster alone, and the etchant with its waters, each at 1 mol/L but for water, which is pure. Every method's barrier is along the path whose top is the lowest found by ωB97M-V, though it may start from a minimum beside that path, and every method's highest free energy is on that same path, which needn't be the lowest by the other methods. These calculations missed their check against measurements. ωB97M-V's barriers are 13 kJ/mol (17%) off on average for molecules in water, and order 49 of 53 clearly different pairs rightly, but its differences are about as far off as the measured ones are large. Against films' etch rates it's 27 kJ/mol (30%) off for Si, Ge and their compounds, and 44 (54%) too low for metals' oxides. It orders only 24 of 35 clear pairs of films rightly, and wrongly makes nitride faster than silica in dilute HF, and Ge slower than Si in H₂O₂.", "Water's own path also runs in such a bath, so a barrier above water's doesn't mean that this etchant slows the step."], "members": [{"member": "Si(OH)₃–NH₂", "ωB97M-V": 21.2, "PBE0-D3(BJ)": 16.8, "r²SCAN-D4": 11.6, "LC-ωPBE-D3(BJ)": 21.4, "CCSD(T)": 28.7, "ωB97M-V in C-PCM": 24.8}, {"member": "Si(OH)₃–NHSiH₃", "ωB97M-V": 40.7, "PBE0-D3(BJ)": 40.6, "r²SCAN-D4": 35.1, "LC-ωPBE-D3(BJ)": 41.6, "ωB97M-V in C-PCM": 44.1}, {"member": "Si(OH)₃–N(SiH₃)₂", "ωB97M-V": 76.6, "PBE0-D3(BJ)": 76.6, "r²SCAN-D4": 73.1, "LC-ωPBE-D3(BJ)": 79.0, "ωB97M-V in C-PCM": 74.9}, {"member": "Si(OH)₃–NHSi(NH₂)₃", "ωB97M-V": 41.4, "PBE0-D3(BJ)": 33.8, "r²SCAN-D4": 27.5, "LC-ωPBE-D3(BJ)": 31.4, "ωB97M-V in C-PCM": 50.4}, {"member": "Si(OH)₃–NHSi(OH)₃", "ωB97M-V": 45.1, "PBE0-D3(BJ)": 43.2, "r²SCAN-D4": 35.9, "LC-ωPBE-D3(BJ)": 46.8, "ωB97M-V in C-PCM": 54.0}, {"member": "Si(OH)₃–NHSiF₃", "ωB97M-V": 76.1, "PBE0-D3(BJ)": 71.5, "r²SCAN-D4": 64.4, "LC-ωPBE-D3(BJ)": 73.4, "ωB97M-V in C-PCM": 83.9}, {"member": "Si(OH)₃–NHSi(CH₃)₃", "ωB97M-V": 29.2, "PBE0-D3(BJ)": 29.5, "r²SCAN-D4": 22.4, "LC-ωPBE-D3(BJ)": 32.8, "ωB97M-V in C-PCM": 31.6}, {"member": "Si(OH)₃–N(CH₃)₂", "ωB97M-V": -4.9, "PBE0-D3(BJ)": -4.6, "r²SCAN-D4": -12.3, "LC-ωPBE-D3(BJ)": -0.5, "ωB97M-V in C-PCM": -1.5}, {"member": "Si(OH)₃–N(CH₃)SiH₃", "ωB97M-V": 31.6, "PBE0-D3(BJ)": 33.9, "r²SCAN-D4": 27.2, "LC-ωPBE-D3(BJ)": 33.4, "ωB97M-V in C-PCM": 33.2}, {"member": "Si(OH)₃–NHBH₂", "ωB97M-V": 93.0, "PBE0-D3(BJ)": 96.9, "r²SCAN-D4": 91.7, "LC-ωPBE-D3(BJ)": 95.7, "ωB97M-V in C-PCM": 94.1}], "agreement": {"margin": 4.0, "all methods": {"on_each_member's_sign": {"agree": 9, "disagree": 0, "too_close_to_tell": 1}, "on_each_pair's_order": {"agree": 38, "disagree": 2, "too_close_to_tell": 5}}, "PBE0-D3(BJ) against ωB97M-V": {"on_each_member's_sign": {"agree": 10, "disagree": 0}, "on_each_pair's_order": {"agree": 39, "disagree": 0, "too_close_to_tell": 6}, "mean_difference": -1.18, "mean_absolute_difference_as_percent_of_the_mean_size": 5.5, "mean_absolute_difference_in_changes_between_members_as_percent_of_their_mean_size": 11.8}, "r²SCAN-D4 against ωB97M-V": {"on_each_member's_sign": {"agree": 10, "disagree": 0}, "on_each_pair's_order": {"agree": 39, "disagree": 0, "too_close_to_tell": 6}, "mean_difference": -7.34, "mean_absolute_difference_as_percent_of_the_mean_size": 16.0, "mean_absolute_difference_in_changes_between_members_as_percent_of_their_mean_size": 13.5}, "LC-ωPBE-D3(BJ) against ωB97M-V": {"on_each_member's_sign": {"agree": 9, "disagree": 0, "too_close_to_tell": 1}, "on_each_pair's_order": {"agree": 39, "disagree": 0, "too_close_to_tell": 6}, "mean_difference": 0.5, "mean_absolute_difference_as_percent_of_the_mean_size": 6.6, "mean_absolute_difference_in_changes_between_members_as_percent_of_their_mean_size": 12.4}, "ωB97M-V in C-PCM against ωB97M-V": {"on_each_member's_sign": {"agree": 9, "disagree": 0, "too_close_to_tell": 1}, "on_each_pair's_order": {"agree": 41, "disagree": 0, "too_close_to_tell": 4}, "mean_difference": 3.95, "mean_absolute_difference_as_percent_of_the_mean_size": 9.3, "mean_absolute_difference_in_changes_between_members_as_percent_of_their_mean_size": 12.0}}}]}